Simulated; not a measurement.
{"material": "P4/mmm MnPt(110) on P3₁21 Se(10-10)", "family": "metals on semiconductors and insulators", "design": {"substrate": "Se", "film": "MnPt", "fit": 1}, "method": "One abrupt interface between two stoichiometric slabs in vacuum, at 0 K, with the film strained to the substrate. Indices are on the axes of each space group's standard setting. Each crystal was relaxed beforehand in r²SCAN+rVV10 in VASP. The learned potential PET-MAD ranked its faces and endings, and with D3 chose the arrangement, and but for magnetic metals and some other magnets set the film's thinning and inner displacements and each slab's far face, which DFT holds as they are. r²SCAN+rVV10 in our DFT code (PAW, 480 eV, dipole correction) relaxed up to 6 Å on each side of the interface, and the same atoms of each slab alone, for up to three pairs of endings. The values are those of the pair with the highest work of separation less the cost of its two cuts, which is the potential's less what the bare slabs gain in DFT. Band edges are those of the unstrained bulk crystals in HSE06, plus any spin–orbit shift from r²SCAN in VASP, lined up by the atoms' potentials in each slab's middle, and followed to the interface along any field there.", "check_against_measurements": {"summary": "The barriers were compared with published measurements on 249 pairs, whatever face was measured and with a pair's two barriers related by its measured gap, and were 0.45 eV off for electrons and 0.53 for holes (root mean square), with the largest misses on wide gaps. Their differences between two substrates under one metal beat predicting none, though for electrons only narrowly without the gaps of over 5 eV, but those between two metals on one substrate didn't: they were 0.44 eV off against 0.38, though 70% of those measured at 0.2 eV or more had the right sign. The works were compared with those of 62 pairs, mostly from liquid drops on ceramics or glass and then raised by 28% (the median by which the solid metals' calculated surface energies exceed their liquids' measured surface tensions), and were 0.76 J/m² too high on average, most of all on nitrides, SiC and diamond, and their differences were worse than predicting none (1.04 against 0.54 J/m²). The dipole is unchecked. Where two metals' barriers were calculated to differ by 0.65 eV or more, the measured difference was typically a third of that, so a ranking of metals is the calculation's, and may not hold in real contacts. The 25 electron barriers that were calculated at 0.6 eV or less, with 1.5 eV or more for holes, were 0.5 eV too low on average. About a fifth of the library was added after this comparison: most of its magnets, ordered alloys and semimetals, every crystal of over 24 atoms, and those with Pr, Nd or a noble gas. Eleven electron barriers with those metals, seven of them Cr's, were then 0.77 eV off, or 0.43 without Cr on BN, which was 2.2 eV too low. Three more were stopped unfinished.", "properties": {"electron barrier": {"bar": "missed, with an error in a change of substrate of 0.63 eV, against a bar of 0.40 and 1.31 for predicting no change", "least_change_taken_as_resolved": "0.65 eV"}, "hole barrier": {"bar": "missed, with an error in a change of substrate of 0.80 eV, against a bar of 0.40 and 1.71 for predicting no change", "least_change_taken_as_resolved": "0.8 eV"}}, "failed": {"a barrier's change between two metals on one substrate": "an error of 0.44 eV, against a bar of 0.40 and 0.38 for predicting no change", "work of separation": "an error in a change of 1.04 J/m², against a bar of 0.45 and 0.54 for predicting no change"}}, "known_limit": "Against measurements of liquid metals on crystals with a gap, this method's works of separation did worse than predicting no change. They are those of ideal, clean faces, and can be many times the measured ones, above all on diamond, SiC and nitrides.", "warnings": ["r²SCAN often makes a magnetic metal's moments too large, as it may MnPt's.", "Nothing tests how far the two crystals would react in time, or whether this interface could be grown. Other faces, endings or oxygen contents can give very different values."], "caution": "Some of these results are doubtful; see the notes after them.", "substrate": {"formula": "Se", "space_group": "P3_121", "lattice_lengths_A": [4.312, 4.312, 5.031], "face": "(10-10)", "cells_in_the_ending": 1, "outer_planes_before_relaxing": "Se, Se at 0.9 Å, Se at 1.7 Å", "hse06_gap_eV": 1.57, "r2scan_rvv10_gap_without_spin_orbit_coupling_eV": 1.09, "spin_orbit_coupling_included": true, "bare_ionisation_energy_eV": 5.42, "bare_electron_affinity_eV": 3.85}, "film": {"formula": "MnPt", "space_group": "P4/mmm", "lattice_lengths_A": [2.826, 2.826, 3.649], "face": "(110)", "cells_in_the_ending": 1, "outer_planes_before_relaxing": "MnPt, MnPt at 2.0 Å", "on_the_relaxed_bare_face": "each element's outermost atom lies at a depth of 0.0 Å for Mn and 0.2 Å for Pt", "note": "The lattice lengths are the unstrained crystal's, and the bare levels the strained film's.", "bare_work_function_eV": 4.6}, "fit": "6 cells of MnPt(110) on 4 of Se(10-10), with [2-2-1] along [1-210], in 86.8 Å² and 144 atoms; the film is strained by +1.2% and −2.0% in the plane and +0.4% along its normal", "values": {"electron_barrier_eV": 1.01, "hole_barrier_eV": 0.57, "work_of_separation_J_per_m2": 1.75, "shortest_distance_across_A": 2.38, "interface_dipole_eV": -0.26}, "standard_errors": {}, "definitions": {"electron_barrier_eV": "The substrate's conduction edge less the Fermi level.", "hole_barrier_eV": "The Fermi level less the substrate's valence edge.", "work_of_separation_J_per_m2": "The energy to part the interface into two relaxed slabs, with the film still strained.", "shortest_distance_across_A": "The shortest distance between an atom of the substrate and one of the film.", "interface_dipole_eV": "How far joining raises the film's levels against the substrate's, from where a common vacuum level puts them."}, "search": ["the learned potential PET-MAD, with D3's dispersion, relaxed 32 placings, and has a work of separation of 2.63 J/m² for this one", "Se ends, before relaxing and in one cell of its face, in Se, Se at 0.9 Å, Se at 1.7 Å", "MnPt ends, before relaxing and in one cell of its face, in MnPt, MnPt at 2.0 Å", "MnPt's (110) is (100) on the fcc-like axes that are often used for it", "the potential has no spin, and was given V in place of Mn", "in the search, magnetic MnPt kept its bulk's structure throughout"], "other_endings": [], "bonding": "shortest distance across 2.38 Å (Mn–Se, the film's atom first); contacts within 1.17 times their covalent radii and 0.7 Å of both atoms' shortest: Mn–Se 16.1 per nm² at 2.38–2.99 Å, Pt–Se 15.0 per nm² at 2.47–2.72 Å", "magnetism": ["bulk MnPt is antiferromagnetic, with 4.0 µB on Mn, which came lowest from 6 collinear starts in VASP's r²SCAN before it was relaxed, by 72 meV for each magnetic atom; longer and non-collinear orders weren't tried, and the real crystal's may differ", "in our DFT code's spheres, which differ from VASP's, its magnetic atoms nearest the interface have 3.7 to 4.0 µB on Mn, against 4.2 µB on Mn at the bare face; inside the slab they have 4.0 µB on Mn", "MnPt's cells are counted as magnetic ones, and its slab's moments needn't cancel", "with spins started as in the bulk, the joined cell has −1.4 µB, and its parts −0.1"], "moments_of_the_structures_atoms_bohr_magnetons": [0.0, 0.0, 0.0, 0.0, -0.0, -0.0, -0.0, -0.0, 0.0, -0.0, 0.0, -0.0, -0.0, -0.0, 0.0, -0.07, -0.01, -0.06, 0.0, 0.0, 0.0, 0.0, -0.0, 0.0, -0.0, 0.0, -0.0, 0.0, -0.0, 0.0, -0.0, 0.0, -0.0, -0.02, -0.04, -0.06, 0.0, -0.0, 0.0, 0.0, 0.0, -0.0, 0.0, 0.0, 0.0, 0.0, 0.0, -0.0, -0.0, -0.0, -0.0, -0.06, -0.04, 0.02, -0.0, -0.0, -0.0, -0.0, 0.0, -0.0, 0.0, 0.0, 0.0, -0.0, -0.0, 0.0, -0.0, 0.0, -0.0, 0.01, -0.01, -0.08, -0.05, -4.2, 4.01, -0.01, -0.01, -4.0, 3.98, 0.01, -0.0, -3.96, 3.92, 0.09, -0.05, -4.2, 4.01, -0.01, -0.02, -4.0, 3.98, 0.01, 0.02, -3.94, 3.87, 0.07, -0.05, -4.2, 4.01, -0.01, -0.01, -4.0, 4.0, 0.01, 0.01, -3.94, 3.7, 0.1, -0.05, -4.2, 4.01, -0.01, -0.01, -4.0, 3.98, 0.0, 0.0, -3.98, 3.72, 0.11, -0.05, -4.2, 4.01, -0.01, -0.01, -4.0, 3.98, 0.0, 0.01, -3.85, 4.03, 0.14, -0.04, -4.2, 4.01, -0.01, -0.01, -4.0, 3.98, 0.01, -0.0, -3.92, 4.03, 0.01], "structure": {"cell_A": [[-8.624, 0.0, 0.0], [-4.312, -10.062, 0.0], [0.0, 0.0, 46.08]], "symbols": "Se Se Se Se Se Se Se Se Se Se Se Se Se Se Se Se Se Se Se Se Se Se Se Se Se Se Se Se Se Se Se Se Se Se Se Se Se Se Se Se Se Se Se Se Se Se Se Se Se Se Se Se Se Se Se Se Se Se Se Se Se Se Se Se Se Se Se Se Se Se Se Se Pt Mn Mn Pt Pt Mn Mn Pt Pt Mn Mn Pt Pt Mn Mn Pt Pt Mn Mn Pt Pt Mn Mn Pt Pt Mn Mn Pt Pt Mn Mn Pt Pt Mn Mn Pt Pt Mn Mn Pt Pt Mn Mn Pt Pt Mn Mn Pt Pt Mn Mn Pt Pt Mn Mn Pt Pt Mn Mn Pt Pt Mn Mn Pt Pt Mn Mn Pt Pt Mn Mn Pt", "substrate_atoms": 72, "positions_from_the_learned_potential_A": [[-6.02, -5.14, 6.8], [-7.44, -3.43, 7.58], [-6.0, -1.77, 8.5], [-8.17, -5.04, 10.68], [-5.29, -3.35, 11.53], [-8.13, -1.68, 12.38], [-5.98, -5.03, 14.41], [-7.45, -3.35, 15.26], [-5.98, -1.68, 16.11], [-8.13, -5.03, 18.15], [-5.29, -3.35, 19.0], [-8.13, -1.68, 19.85], [-5.98, -5.03, 21.88], [-7.46, -3.39, 22.72], [-6.11, -1.63, 23.63], [-8.24, -5.05, 27.54], [-6.06, -2.78, 27.17], [-9.19, -1.82, 27.56], [-10.33, -5.14, 6.8], [-3.13, -3.43, 7.58], [-1.69, -1.77, 8.5], [-3.86, -5.04, 10.68], [-9.61, -3.35, 11.53], [-3.82, -1.68, 12.38], [-10.29, -5.03, 14.41], [-3.14, -3.35, 15.26], [-1.66, -1.68, 16.11], [-3.82, -5.03, 18.15], [-9.61, -3.35, 19.0], [-3.82, -1.68, 19.85], [-10.29, -5.03, 21.88], [-3.06, -3.34, 22.76], [-1.66, -1.63, 23.6], [-4.39, -3.55, 25.62], [-2.67, -4.39, 27.23], [-3.58, -1.01, 27.6], [-1.71, -0.11, 6.8], [-7.44, -8.46, 7.58], [-6.0, -6.8, 8.5], [-3.86, -0.01, 10.68], [-5.29, -8.39, 11.53], [-8.13, -6.71, 12.38], [-1.66, 0.0, 14.41], [-7.45, -8.39, 15.26], [-5.98, -6.71, 16.11], [-3.82, 0.0, 18.15], [-5.29, -8.39, 19.0], [-8.13, -6.71, 19.85], [-1.66, 0.0, 21.88], [-7.46, -8.41, 22.79], [-6.11, -6.68, 23.63], [-9.39, -9.44, 25.31], [-5.94, -8.74, 27.3], [-9.2, -7.76, 27.62], [-6.02, -0.11, 6.8], [-11.75, -8.46, 7.58], [-10.32, -6.8, 8.5], [-8.17, -0.01, 10.68], [-9.61, -8.39, 11.53], [-3.82, -6.71, 12.38], [-5.98, 0.0, 14.41], [-11.76, -8.39, 15.26], [-10.29, -6.71, 16.11], [-8.13, 0.0, 18.15], [-9.61, -8.39, 19.0], [-3.82, -6.71, 19.85], [-5.98, 0.0, 21.88], [-11.69, -8.33, 22.66], [-10.25, -6.7, 23.58], [-4.32, -8.67, 25.46], [-11.24, -9.82, 26.78], [-5.25, -5.96, 27.6], [-0.84, -1.83, 39.28], [-3.36, -0.99, 39.28], [-1.56, -0.15, 37.27], [-2.64, -2.67, 37.27], [-0.84, -1.83, 35.26], [-3.36, -0.99, 35.26], [-1.56, -0.15, 33.26], [-2.64, -2.67, 33.26], [-0.84, -1.83, 31.25], [-3.36, -0.99, 31.25], [-1.56, -0.15, 29.24], [-2.64, -2.67, 29.24], [-4.44, -3.51, 39.28], [-6.95, -2.67, 39.28], [-5.16, -1.83, 37.27], [-6.24, -4.35, 37.27], [-4.44, -3.51, 35.26], [-6.95, -2.67, 35.26], [-5.16, -1.83, 33.26], [-6.24, -4.35, 33.26], [-4.44, -3.51, 31.25], [-6.95, -2.67, 31.25], [-5.16, -1.83, 29.24], [-6.24, -4.35, 29.24], [-8.03, -5.19, 39.28], [-1.92, -4.35, 39.28], [-8.75, -3.51, 37.27], [-9.83, -6.02, 37.27], [-8.03, -5.19, 35.26], [-1.92, -4.35, 35.26], [-8.75, -3.51, 33.26], [-9.83, -6.02, 33.26], [-8.03, -5.19, 31.25], [-1.92, -4.35, 31.25], [-8.75, -3.51, 29.24], [-9.83, -6.02, 29.24], [-3.0, -6.86, 39.28], [-5.52, -6.02, 39.28], [-3.72, -5.19, 37.27], [-4.8, -7.7, 37.27], [-3.0, -6.86, 35.26], [-5.52, -6.02, 35.26], [-3.72, -5.19, 33.26], [-4.8, -7.7, 33.26], [-3.0, -6.86, 31.25], [-5.52, -6.02, 31.25], [-3.72, -5.19, 29.24], [-4.8, -7.7, 29.24], [-6.59, -8.54, 39.28], [-9.11, -7.7, 39.28], [-7.31, -6.86, 37.27], [-8.39, -9.38, 37.27], [-6.59, -8.54, 35.26], [-9.11, -7.7, 35.26], [-7.31, -6.86, 33.26], [-8.39, -9.38, 33.26], [-6.59, -8.54, 31.25], [-9.11, -7.7, 31.25], [-7.31, -6.86, 29.24], [-8.39, -9.38, 29.24], [-5.88, -0.15, 39.28], [-4.08, -9.38, 39.28], [-10.91, -8.54, 37.27], [-7.67, -0.99, 37.27], [-5.88, -0.15, 35.26], [-4.08, -9.38, 35.26], [-10.91, -8.54, 33.26], [-7.67, -0.99, 33.26], [-5.88, -0.15, 31.25], [-4.08, -9.38, 31.25], [-10.91, -8.54, 29.24], [-7.67, -0.99, 29.24]], "relaxed_positions_A": [[-6.02, -5.14, 6.8], [-7.44, -3.43, 7.58], [-6.0, -1.77, 8.5], [-8.17, -5.04, 10.68], [-5.29, -3.35, 11.53], [-8.13, -1.68, 12.38], [-5.98, -5.03, 14.41], [-7.45, -3.35, 15.26], [-5.98, -1.68, 16.11], [-8.13, -5.03, 18.15], [-5.29, -3.35, 19.0], [-8.13, -1.68, 19.85], [-5.98, -5.03, 21.88], [-7.5, -3.39, 22.67], [-6.13, -1.65, 23.6], [-8.23, -5.14, 27.84], [-6.19, -2.91, 27.23], [-9.24, -1.93, 27.87], [-10.33, -5.14, 6.8], [-3.13, -3.43, 7.58], [-1.69, -1.77, 8.5], [-3.86, -5.04, 10.68], [-9.61, -3.35, 11.53], [-3.82, -1.68, 12.38], [-10.29, -5.03, 14.41], [-3.14, -3.35, 15.26], [-1.66, -1.68, 16.11], [-3.82, -5.03, 18.15], [-9.61, -3.35, 19.0], [-3.82, -1.68, 19.85], [-10.29, -5.03, 21.88], [-3.1, -3.33, 22.74], [-1.69, -1.62, 23.62], [-4.41, -3.54, 25.79], [-2.69, -4.35, 27.25], [-3.68, -0.96, 27.8], [-1.71, -0.11, 6.8], [-7.44, -8.46, 7.58], [-6.0, -6.8, 8.5], [-3.86, -0.01, 10.68], [-5.29, -8.39, 11.53], [-8.13, -6.71, 12.38], [-1.66, 0.0, 14.41], [-7.45, -8.39, 15.26], [-5.98, -6.71, 16.11], [-3.82, 0.0, 18.15], [-5.29, -8.39, 19.0], [-8.13, -6.71, 19.85], [-1.66, 0.0, 21.88], [-7.46, -8.41, 22.76], [-6.09, -6.67, 23.62], [-9.47, -9.54, 25.48], [-6.02, -8.72, 27.33], [-9.38, -7.74, 27.65], [-6.02, -0.11, 6.8], [-11.75, -8.46, 7.58], [-10.32, -6.8, 8.5], [-8.17, -0.01, 10.68], [-9.61, -8.39, 11.53], [-3.82, -6.71, 12.38], [-5.98, 0.0, 14.41], [-11.76, -8.39, 15.26], [-10.29, -6.71, 16.11], [-8.13, 0.0, 18.15], [-9.61, -8.39, 19.0], [-3.82, -6.71, 19.85], [-5.98, 0.0, 21.88], [-11.74, -8.35, 22.67], [-10.31, -6.69, 23.6], [-4.43, -8.72, 25.56], [-11.4, -10.08, 26.69], [-4.99, -6.09, 27.71], [-0.89, -1.89, 39.52], [-3.4, -1.05, 39.52], [-1.61, -0.21, 37.51], [-2.69, -2.73, 37.51], [-0.89, -1.89, 35.51], [-3.4, -1.05, 35.51], [-1.62, -0.21, 33.52], [-2.71, -2.74, 33.5], [-0.93, -1.89, 31.56], [-3.42, -1.05, 31.45], [-1.64, -0.16, 29.42], [-2.58, -2.71, 29.41], [-4.48, -3.57, 39.52], [-7.0, -2.73, 39.52], [-5.2, -1.89, 37.51], [-6.28, -4.41, 37.51], [-4.48, -3.57, 35.51], [-7.0, -2.73, 35.51], [-5.21, -1.89, 33.5], [-6.25, -4.4, 33.5], [-4.47, -3.57, 31.43], [-6.97, -2.75, 31.5], [-5.27, -1.92, 29.4], [-6.28, -4.51, 29.42], [-8.08, -5.25, 39.52], [-1.97, -4.41, 39.52], [-8.8, -3.57, 37.51], [-9.87, -6.08, 37.51], [-8.08, -5.25, 35.51], [-1.97, -4.41, 35.51], [-8.79, -3.57, 33.52], [-9.87, -6.09, 33.5], [-8.03, -5.25, 31.56], [-1.96, -4.4, 31.5], [-8.73, -3.56, 29.66], [-9.82, -6.1, 29.6], [-3.05, -6.92, 39.52], [-5.56, -6.08, 39.52], [-3.76, -5.25, 37.51], [-4.84, -7.76, 37.51], [-3.05, -6.92, 35.51], [-5.56, -6.08, 35.51], [-3.76, -5.25, 33.48], [-4.84, -7.75, 33.5], [-3.04, -6.94, 31.46], [-5.55, -6.1, 31.47], [-3.63, -5.2, 29.45], [-4.86, -7.8, 29.49], [-6.64, -8.6, 39.52], [-9.15, -7.76, 39.52], [-7.36, -6.92, 37.51], [-8.44, -9.44, 37.51], [-6.64, -8.6, 35.51], [-9.15, -7.76, 35.51], [-7.35, -6.93, 33.52], [-8.44, -9.45, 33.51], [-6.64, -8.6, 31.53], [-9.16, -7.78, 31.52], [-7.36, -7.01, 29.38], [-8.5, -9.38, 29.6], [-5.92, -0.21, 39.52], [-4.12, -9.44, 39.52], [-10.95, -8.6, 37.51], [-7.72, -1.05, 37.51], [-5.92, -0.21, 35.51], [-4.12, -9.44, 35.51], [-10.95, -8.6, 33.51], [-7.73, -1.06, 33.51], [-5.95, -0.22, 31.52], [-4.14, -9.42, 31.51], [-11.04, -8.67, 29.29], [-7.72, -1.03, 29.64]], "largest_force_eV_per_A": 0.067}, "notes_on_the_results": {"warnings": ["The joined cell has rearranged, moving an atom of Se in Se by 2.5 Å, and another search could end elsewhere.", "The crystals have begun to react or mix, and the values include that. These atoms have lost at least half of their shortest bonds to their own crystal, and are bonded to the other: 2 Se of Se (from Se to Mn)."]}, "run_times": ["structure search with the learned potential PET-MAD and D3 (144 atoms): 252 s on 16 vCPUs (Intel Xeon).", "r²SCAN+rVV10 potentials and edges of a bulk crystal in our DFT code (3 atoms): 14 s on 16 vCPUs (Intel Xeon).", "HSE06 band edges of a bulk crystal in our DFT code (3 atoms): 12 s on 16 vCPUs (AMD EPYC).", "r²SCAN+rVV10 relaxation of a slab in our DFT code, 3 runs (72 to 144 atoms): 54 to 3,590 s each on 16 vCPUs (AMD EPYC, Intel Xeon).", "r²SCAN+rVV10 single point of a slab in our DFT code (144 atoms): 358 s on 60 vCPUs (AMD EPYC).", "r²SCAN+rVV10 single point of a slab in our DFT code, 2 runs (72 atoms): 56 to 235 s each on 16 vCPUs (AMD EPYC, Intel Xeon)."]}